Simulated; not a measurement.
{"formula": "Sc2Ni2Rh4C", "space_group": "I4/mmm", "property": "phonon-limited electrical resistivity", "method": {"name": "An attempt at harmonic phonons and their coupling to the electrons by linear response in r²SCAN, without spin–orbit coupling, and then at the Boltzmann equation, whose result our own script scales to the converged plasma energy", "program": "dft", "known_error": "In our tests it gave 0.35 to 1.6 times the measured resistivities of 37 compounds, and typically 0.85 times."}, "notes": ["The remaining notes are on the crystal's structure and ground state.", "r²SCAN can give a metal moments that are too large, or that the real one lacks, and can choose the wrong order."], "caution": "Some of these results are doubtful; see the notes after them.", "structure": {"cell": {"a": 5.628, "c": 7.484}, "sites": [["Sc", "4d", 0, 0.5, 0.25], ["Ni", "4e", 0, 0, 0.2546], ["Rh", "8h", 0.255, 0.255, 0], ["C", "2a", 0, 0, 0]], "relaxed_in": "r²SCAN", "starting_structure": "a guess, made by putting other elements into another crystal's structure, and relaxing or resizing it with learned potentials"}, "values": {"resistivity_300K_microohm_cm": null}, "ground_state": {"method": "r²SCAN", "program": "dft", "energy_above_hull_meV_per_atom": 0, "magnetic_order": "ferromagnetic"}, "notes_on_the_results": {"notes": ["No value is given. The ground state has moments, which a run in PBEsol didn't keep, and this calculation is of the crystal without them.", "The run's numbers follow all the same. They may be far off.", "The DFT code relaxed the crystal again in r²SCAN, where its volume is 0.1% smaller. Linear response gave its harmonic phonons and their coupling to the electrons, on a mesh that stands for a supercell 14 Å wide. The electrons' smearing of 0.4 eV, with which the phonons were calculated, can hide a weak charge-density wave. For the sums over the Fermi surface, the phonons and their coupling were interpolated onto a much denser mesh.", "By the Boltzmann equation, phonons give a perfect crystal 26.9 μΩ cm at 300 K, as the inverse of its mean conductivity. It is 24.5 in the plane of a and b, and 33.4 along c.", "Carriers, in r²SCAN: a plasma energy of 3.72 eV, 1.10 states per eV per atom at the Fermi level, and a root mean square speed of 0.25 × 10⁶ m/s. The plasma energy is a root mean square over directions. It is 3.86 in the plane of a and b, and 3.42 along c. The density of states is averaged over much less than 0.1 eV, and a mean over that range differs from it.", "Scattering: λ = 0.31, and λ_tr = 0.35 with each collision counted by how much it turns the current. Half of λ_tr comes from phonons under 19.9 meV. The lifetime, by Drude's formula, is 13.1 fs.", "In μΩ cm, the resistivity is 1207 λ_tr over the square of the plasma energy in eV, times 0.92 for how fully 300 K excites the phonons, and times 0.97 for the rest: the current favours the states that scatter least, and the bands change within kT of the Fermi level. With only the temperature and the phonons' excitation changed, as in Ziman's formula, it rises by 0.380% per K at 300 K, and falls to 3.67 μΩ cm at 77 K, where that formula errs high. Half of the resistivity at 77 K comes from phonons under 17.2 meV.", "The mean free path, weighted by the current, is 4.08 nm. A square wire 8 nm wide along a, the best of three directions at right angles, would have 33.9 μΩ cm, if its walls scatter every electron diffusely. Wires in other directions may differ: in our two tests on cubic metals, they gave up to 7% more in NiAl, and about twice as much in ReO₃.", "By Drude's formula, the resistivity is scaled from the plasma energy on the Fermi surface's mesh to the converged one. The mean free path isn't scaled, and its change with the mesh isn't given. With an eighth of the points on the mesh for the Fermi surface, the resistivity comes out 1% lower, and the wire's differs by under 1%. The full mesh's density of states is within 3% of the converged one. The phonons' own mesh wasn't refined. At q = (0.5, 0, 0.5) in the reciprocal axes of the cell that is given, where a distortion would double the primitive cell, the phonons are merely interpolated, so an instability there could be missed.", "The Fermi level lies on a narrow peak, where the density of states is 45% above its mean over about 0.2 eV either way. The smeared phonons don't feel that peak, and scattering would wash it out, so λ may be too high. Spin fluctuations are left out, and if they are strong here they would add to the resistivity."]}, "run_times": {"this_property": ["r²SCAN single point, 2 runs (9 atoms): 8 s (75 k-points) and 23 s (9×9×9 k-mesh) on 4 vCPUs (Intel Xeon).", "r²SCAN relaxation (9 atoms, 7×7×7 k-mesh, 4 steps): 25 s on 4 vCPUs (Intel Xeon).", "r²SCAN DFPT electron–phonon coupling with its ground state, Boltzmann resistivity and Eliashberg equations (9 atoms, 128 k-points, 16-point q-mesh, 3,456-point fine k- and q-mesh): 31 min on 60 vCPUs (Intel Xeon).", "Together these used 31 vCPU-hours."]}}